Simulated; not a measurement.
{"property": "segregation of a dopant, solute or vacancy to a planar fault", "host": "GaP", "host_structure": "zinc-blende", "fault": "intrinsic stacking fault on (1 1 1)", "guest": "Se on a site of P, at a charge of +1", "series": ["Guests on sites of P at the intrinsic stacking fault on (1 1 1) in zinc-blende GaP"], "definition": "A segregation energy is that of the cell with the guest at a site, less that with it at the reference, 12.2 Å from the fault's middle. A negative one means that the fault binds the guest. The cell has a uniform background of opposite charge, and no free carriers. The record is for this charge alone, which needn't be the stable one. The fault is polar: in r²SCAN an electron's potential energy steps by −0.003 eV across it, as the height rises towards the cation face. So a positive guest lies 0.003 eV higher anywhere above the fault, until free carriers screen the step. Its energies are shifted to count from the crystal on the other side, with the repeated cell's own field taken out. Every method takes r²SCAN's step, so they agree more than they otherwise would. ", "method": "r²SCAN in VASP 6.6.1, with plane waves and PAW, in a fixed periodic cell of 192 sites, in which the faults lie 25 Å apart and the guest 13.4 Å from its images. The learned potential PET-MAD, which knows no charge, relaxed 24 starts, with the guest or its neighbours pushed off each site. r²SCAN relaxed every atom, from each ideal site, shaken and without symmetry. It took the PAW files P, Ga and Se, and our own optimiser moved the atoms. Any Bader charges are critic2's, on VASP's grid, and any moments are within the PAW spheres. The plane waves had a cutoff of 350 eV, with Gaussian smearing of 0.01 eV, and energies are taken to zero width. The k-mesh was 2×2×1, shifted off Γ. Each final structure was run with and without spin, unless it had closed shells and a gap of over 0.4 eV, and the lower state kept. HSE06 and PBEsol repeated the main sites as single points on r²SCAN's structures, at 350 and 350 eV. The structures were scaled by 1.001 for PBEsol, which brings the pure host to that functional's own volume. HSE06 began from r²SCAN's spin, at the one k-point (¼, ¼, ¼) and with a coarser grid for the orbitals, and its energies add r²SCAN's change from those to its own mesh and grid. There is no spin–orbit coupling, and no vibration or temperature. Neighbours are listed out to 2.89 Å, or to 1.22 times the nearest one's distance if that is more. The clean fault's and the perfect crystal's values are from smaller cells, with their own meshes and cutoffs. VASP's warning BRMIX is harmless where it comes from starting a charged cell with neutral atoms' densities.", "known_errors": "No segregation energy has been checked against a measurement. Wider or longer cells moved ten guests' energies by 0.003 eV (3%) on average, and at most by 0.019. A search with about three times the starts, and harder shakes, changed one of 32 cases drawn at random by over 0.01 eV: an interstitial H, by 0.08. None of those guests had a lone pair. Any checks and tests that are quoted were made in another program, our DFT code, on like cells. On 33 cases in semiconductors, the two programs' segregation energies differed on average by 0.005 eV (2%) in r²SCAN and 0.004 (2%) in HSE06, and at most by 0.04 of 1.5 eV.", "segregation_energy_on_the_site_nearest_the_fault's_middle_eV": {"r2SCAN": -0.025, "HSE06": -0.019, "PBEsol": -0.021}, "agreement": "The methods agree on the sign. They span 0.006, or 28% of their mean size.", "sites": [{"height_ang": -0.4, "segregation_energy_eV": {"r2SCAN": -0.025, "HSE06": -0.019, "PBEsol": -0.021}, "r2SCAN": {"without_the_guest": {"stacking": "hexagonal", "neighbours_ang": "3 Ga at 2.369, 1 Ga at 2.377"}, "neighbours_ang": "3 Ga at 2.532, 1 Ga at 2.541", "move_off_the_site_ang": 0.0, "bader_charge_e": -0.8, "gap_on_a_mesh_that_misses_the_band_edges_eV": 1.94}}, {"height_ang": 2.78, "segregation_energy_eV": {"r2SCAN": -0.021, "HSE06": -0.019, "PBEsol": -0.017}, "r2SCAN": {"without_the_guest": {"stacking": "hexagonal", "neighbours_ang": "3 Ga at 2.368, 1 Ga at 2.377"}, "neighbours_ang": "3 Ga at 2.530, 1 Ga at 2.539", "move_off_the_site_ang": 0.0, "bader_charge_e": -0.7, "gap_on_a_mesh_that_misses_the_band_edges_eV": 2.0}}, {"height_ang": -3.57, "segregation_energy_eV": {"r2SCAN": -0.002}, "r2SCAN": {"without_the_guest": {"stacking": "cubic", "neighbours_ang": "4 Ga at 2.368"}, "neighbours_ang": "4 Ga at 2.531", "move_off_the_site_ang": 0.0, "bader_charge_e": -0.8, "gap_on_a_mesh_that_misses_the_band_edges_eV": 1.94}}, {"height_ang": 5.93, "segregation_energy_eV": {"r2SCAN": 0.003}, "r2SCAN": {"without_the_guest": {"stacking": "cubic", "neighbours_ang": "4 Ga at 2.367"}, "neighbours_ang": "4 Ga at 2.529", "move_off_the_site_ang": 0.01, "bader_charge_e": -0.7, "gap_on_a_mesh_that_misses_the_band_edges_eV": 1.99}}, {"height_ang": -9.88, "segregation_energy_eV": {"r2SCAN": 0.001}, "r2SCAN": {"without_the_guest": {"stacking": "cubic", "neighbours_ang": "4 Ga at 2.367"}, "neighbours_ang": "4 Ga at 2.530", "move_off_the_site_ang": 0.0, "bader_charge_e": -0.7, "gap_on_a_mesh_that_misses_the_band_edges_eV": 1.97}}, {"height_ang": 12.24, "role": "the reference", "stands_at_eV": 0.003, "r2SCAN": {"without_the_guest": {"stacking": "cubic", "neighbours_ang": "4 Ga at 2.367"}, "neighbours_ang": "4 Ga at 2.529", "move_off_the_site_ang": 0.0, "bader_charge_e": -0.7, "gap_on_a_mesh_that_misses_the_band_edges_eV": 1.97}}], "clean_fault_r2SCAN": {"energy_mJ_per_m2": 45.1, "expansion_along_the_normal_ang": 0.031, "volume_for_each_site_ang3": 20.44}, "perfect_crystal_r2SCAN": {"space_group": "F-43m (216)", "unstrained_cell_to_which_the_indices_refer": {"a_ang": 5.466, "b_ang": 5.466, "c_ang": 5.466, "alpha": 90.0, "beta": 90.0, "gamma": 90.0}, "bulk_modulus_at_fixed_shape_and_sites_GPa": 91, "unstrained_gap_on_its_own_denser_mesh_eV": 1.9}, "structures_r2SCAN": {"about": "The atoms are those nearest the guest, in Å from it, with z along the fault's normal.", "cell_ang": [[11.596, -6.695, 0.0], [0.0, 13.39, 0.0], [0.0, 0.0, 25.28]], "at_a_height_of_-0.4_ang": ["Se 0.000 0.000 0.000", "Ga 2.065 1.192 0.854", "Ga 0.000 -2.384 0.854", "Ga -2.065 1.192 0.854", "Ga 0.000 0.000 -2.541", "P -3.884 -0.011 -0.004", "P 1.933 3.370 -0.004", "P 3.885 -0.011 -0.004", "P -1.952 -3.359 -0.004", "P 1.952 -3.359 -0.004", "P -1.932 3.370 -0.004", "P -1.952 1.127 -3.180", "P 1.952 1.127 -3.180", "P 0.000 -2.254 -3.180", "P 0.002 -2.240 3.199", "P -1.939 1.121 3.199", "P 1.942 1.121 3.199", "Ga 0.002 0.001 3.970"], "at_the_reference": ["Se 0.000 0.000 0.000", "Ga -2.064 -1.191 0.847", "Ga 0.000 2.383 0.847", "Ga 2.064 -1.191 0.848", "Ga 0.000 -0.001 -2.530", "P -1.934 -3.369 -0.007", "P 1.934 -3.368 -0.006", "P -3.884 0.010 -0.007", "P 1.951 3.360 -0.007", "P 3.885 0.010 -0.006", "P -1.950 3.360 -0.007", "P -1.933 -1.115 3.183", "P 1.951 1.126 -3.168", "P -1.952 1.126 -3.168", "P 1.935 -1.115 3.183", "P -0.001 -2.254 -3.168", "P 0.001 2.235 3.183"]}, "run_times": ["r²SCAN relaxation of the perfect crystal, in VASP (2 atoms): 101 s on 16 vCPUs (AMD EPYC).", "r²SCAN relaxation of a fault, with single points of it and of the perfect crystal, in VASP, 2 runs (16 to 28 atoms): 379 to 705 s each on 32 vCPUs (AMD EPYC).", "a search of a guest's sites and forms on the learned potential PET-MAD (192 atoms): 101 s on 16 vCPUs (AMD EPYC).", "r²SCAN runs of the wide cell without a guest, in VASP, 2 runs (192 atoms): 541 to 2,044 s each on 32 vCPUs (AMD EPYC).", "r²SCAN relaxation and single point of a guest at one site, in VASP, 6 runs (192 atoms): 1,224 to 1,713 s each on 32 vCPUs (AMD EPYC, Intel Xeon).", "HSE06 single points on r²SCAN's structures, in VASP, 3 runs (192 atoms): 1,690 to 2,239 s each on 32 vCPUs (AMD EPYC, Intel Xeon).", "PBEsol search for the perfect crystal's volume, in VASP (2 atoms): 11 s on 16 vCPUs (AMD EPYC).", "PBEsol single points on r²SCAN's structures, in VASP, 3 runs (192 atoms): 208 to 297 s each on 32 vCPUs (AMD EPYC, Intel Xeon)."]}